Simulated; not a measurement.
{"what": "One Ar atom of 75 eV hits bare Si(100), with buckled dimers (p(2×2)), after adding 13.5 F per nm², along the normal, as an ion from a plasma would", "aimed_at": "a point 0.1 Å from the middle of the widest gap between the top atoms", "series": "Other records change one of the energy, the projectile, the angle, the aim and the surface.", "method": "Born–Oppenheimer dynamics on r²SCAN forces from plane-wave PAW DFT in VASP, at a cutoff of 400 eV, with the PAW files Si_GW, H_GW, F_GW_new and Ar_GW, the Γ point, Gaussian smearing of 0.08 eV and no dipole correction. Our script moved the atoms by velocity Verlet, with a varying time step. The slab was relaxed in r²SCAN, to forces of 0.04 eV/Å, and starts at rest, with no thermal or zero-point motion. The Ar arrives as a neutral atom with 75 eV far from the surface, and stands for an ion that has been neutralised on its way in. The atoms at the slab's back are on weak springs, with friction and a mass of at least 16 daltons, so that they take up the shock as a deep solid would. Atoms over 6.1 Å to the side of the first contact have a weaker friction, which takes up what would have spread sideways, unless the projectile has touched them or they're off their sites. Spin-polarised states are tried as atoms come loose. They're also tried every 70 steps while a bond is broken. From 244 fs on, up to 32 more trials come every four steps while a recoil of B, C, N, O, S, Se, Mo or W that has been torn from its bonds has no moment, or has come back with a high spin (when a lower one is tried), and up to 20 of them every ten steps while a bond is broken and there's no spin. A torn recoil counts as loose. If a trial's state is lower, and the atom or group that gains the moment is loose, that gets the difference back as motion, having been pulled back by too high a state. Otherwise the difference is lost. Whatever comes clear of the slab is taken out of the cell, and its energy is corrected for the rest of its way by calculating it and the slab apart. The run ends 60 fs after the last atom had 1 eV or was on its way out, or at a limit of time or steps. It goes on for up to 510 fs after the hardest collision while a halogen, or a projectile heavier than He, is driven in and most of the energy is potential, since it may then rebound. If a bond has changed, an atom other than H is over 2 Å from its place, or the slab has gained or lost an atom, it's then relaxed with its back held, which is a sudden quench. Any fall to another spin state that VASP made by itself, between trials, counts in the total's error.", "surface": "The slab was cut from the bulk crystal, with 7 atomic layers and an H-capped back. The lowest 2 layers and their H are held. The p(2×2) buckling stands in for the real face's closely related c(4×2). The modified layer is the lowest of 15,369 structures that a search on learned potentials tried, of which r²SCAN+rVV10 in our DFT code relaxed and ranked the best. It needn't be the form that a plasma leaves. For this impact it was repeated sideways, to 2 times the area. The cell is Si₁₁₂F₃₂H₃₂, over 236 Å², and 10.9 Å thick. Here only 64 atoms count as its back, and the rest are free. Before the impact, as judged by distance, 32 of the cell's 32 F atoms are already bonded to the host (as 4 SiF, 8 SiF₂ and 4 SiF₃).", "known_errors": "This is one trajectory, and no yield or mean. The first collision changes smoothly with the aim and the energy, but what leaves and what damage stays can change wholly with a shift of a few tenths of an Å, as a real surface's vibrations would bring. The surface is undamaged, where one under a plasma is soon disordered. The electrons stay in their ground state, so an ion's neutralisation energy and any heating of the electrons are left out. Along the part of its path that lies no more than 1 Å outside the slab, Lindhard and Scharff's formula puts the projectile's loss to them at 3.6 eV (5% of its energy), which is only a rough guide for so slow an atom. The usual cells' sizes and frictions were tested with the learned potential NEP89 and a ZBL repulsion, on 780 impacts of Ar at 25 to 75 eV on 13 surfaces, against cells of about 800 to 1,500 atoms, which for the amorphous ones were wider but no deeper. The projectile's fate was the same in 97%, and the energy that it kept differed by a mean 0.4% of the impact's. Where either cell lost an atom off its top, both lost as many in about 70%. The counts of broken bonds differed by 28% of their mean. This sort of impact hasn't been checked against measurements.", "depths": "Depths count down from the host's top, which is the highest atom of its own elements in the slab at rest, outside any loose molecule, and are negative above that. Bonds are judged by distance.", "first_atoms_near_the_line_of_flight_in_r²SCAN": [{"atom": "F", "depth_Å": 0.53, "off_the_line_by_Å": 1.44, "bonded_to": "1 Si", "its_shortest_bond_Å": 1.6, "Bader_charge_e": -0.85}, {"atom": "Si", "depth_Å": 3.48, "off_the_line_by_Å": 0.89, "bonded_to": "4 Si", "its_shortest_bond_Å": 2.33}, {"atom": "Si", "depth_Å": 4.78, "off_the_line_by_Å": 1.36, "bonded_to": "4 Si", "its_shortest_bond_Å": 2.37}, {"atom": "Si", "depth_Å": 6.22, "off_the_line_by_Å": 1.83, "bonded_to": "4 Si", "its_shortest_bond_Å": 2.35}], "outcome_in_r²SCAN": "The Ar is still trapped at the end, and once relaxed lies 4.1 Å beneath the host's top, 2.86 Å from the nearest Si. Knocked off the top: SiF₂. Once relaxed, atoms of the slab that have moved by over 1 Å: 3 Si and 1 F (the deepest began 4.9 Å beneath the host's top), of which 2 took a like atom's place. The furthest move is 3.24 Å. Bonds between its remaining atoms that are broken: 8 Si–Si. New ones: 6 Si–Si and 1 Si–F (1.60 to 2.37 Å).", "the_trajectory_in_r²SCAN": {"fs": 544, "steps": 248, "the_projectile's_greatest_depth_Å": 4.75, "its_closest_approaches_Å": {"F": 1.65, "Si": 1.29}, "falls_to_a_lower_electronic_state": ["0.12 eV at 52 fs"], "what_came_clear": [{"what": "SiF₂", "through": "the top", "clear_after_fs": 376, "from_depths_Å": [-0.4, 0.2, -1.0], "kinetic_energy_far_away_eV": 0.61, "degrees_from_the_normal": 23, "cost_of_the_rest_of_its_way_when_taken_out_eV": -0.01, "kinetic_energy_of_spinning_and_vibrating_then_eV": 0.25}], "greatest_kinetic_energy_of_one_of_the_slab's_atoms_eV": {"Si": {"in_the_trajectory": 46.25, "from_a_head-on_collision_of_two_free_atoms": 72.72}, "F": {"in_the_trajectory": 3.62, "from_a_head-on_collision_of_two_free_atoms": 65.53}}, "where_the_energy_is_at_the_end_eV": {"the_motion_of_all_that_left": 0.87, "the_motion_of_all_that_stayed": 3.5, "potential_energy": 14.14, "taken_up_by_friction": 56.28, "lost_in_changes_of_electronic_state": 0.12, "lost_by_the_total's_error": 0.09}, "some_steps": {"columns": ["fs", "the projectile's depth, Å", "its kinetic energy, eV", "its nearest atom, Å", "the slab's kinetic energy, eV", "the potential energy, eV"], "rows": [[0.7, -3.0, 75.03, "F 3.25", 0.0, -0.02], [4.1, -2.35, 75.0, "F 2.89", 0.0, 0.0], [7.5, -1.7, 74.77, "F 2.65", 0.0, 0.24], [10.9, -1.05, 73.68, "F 2.14", 0.02, 1.32], [14.4, -0.41, 70.14, "F 1.76", 0.32, 4.56], [17.9, 0.23, 66.22, "F 1.66", 2.18, 6.64], [21.5, 0.86, 65.69, "F 1.90", 3.98, 5.35], [25.1, 1.5, 62.68, "Si 2.08", 4.19, 8.16], [32.0, 2.52, 19.44, "Si 1.29", 22.58, 33.19], [49.4, 3.24, 3.48, "Si 2.23", 47.45, 23.98], [166.3, 4.04, 0.94, "Si 2.81", 9.56, 27.23], [343.3, 3.95, 0.12, "Si 2.83", 6.85, 17.09], [511.3, 4.39, 0.1, "Si 2.99", 3.63, 14.37]]}}, "the_hardest_collision": {"about": "The step with the greatest force on the projectile, before anything had left. Its potential energy counts from the slab at rest and the projectile far away, and is a single point in each method on r²SCAN's structures. ", "fs": 32.0, "depth_Å": 2.52, "nearest_atom": "Si", "distance_Å": 1.29, "r²SCAN_force_eV_per_Å": 104.7, "the_projectile's_kinetic_energy_eV": 19.44, "potential_energy_eV": {"r²SCAN": 33.19, "r²SCAN+rVV10": 33.0, "PBEsol": 31.95, "RPBE": 33.73, "HSE06": 33.39}, "the_methods'_spread": "1.78 eV, which is 2% of the impact's energy"}, "afterwards": {"about": "The slab was relaxed in r²SCAN to forces of 0.07 eV/Å, which can leave a few tenths of an eV of strain. The lasting energy is that of this slab, and of each atom or group that was taken out, relaxed and at rest, over the untouched slab's and the free projectile's. The other methods' are single points on r²SCAN's structures. One k-point couples the damage to its periodic images, so each method's value includes +0.33 eV, by which a shifted 2×2 mesh changes r²SCAN's on the same structures.", "lasting_energy_eV (negative is downhill)": {"r²SCAN": 10.76, "r²SCAN+rVV10": 10.91, "PBEsol": 9.73, "RPBE": 9.68}, "methods_on_its_sign": "they agree", "starting_places_with_no_like_atom_within_1_Å": "2 Si and 3 F", "the_projectile's_place": "0.60 0.40 -4.11", "the_furthest_moves_of_over_1_Å": ["Si from 1.43 2.25 -4.92 to 3.63 4.58 -5.43", "Si from 0.17 0.88 -3.48 to 2.07 2.83 -5.16", "F from -0.53 -1.34 -0.53 to -1.26 -3.17 -0.77", "Si from 4.20 4.95 -4.81 to 4.26 4.71 -3.28"]}, "starting_structure": {"about": "36 atoms at and beneath the first contact, relaxed in r²SCAN. All places are in Cartesian Å, with x and y from the aim, and z from the host's top. The line of flight crosses x = y = 0 at z = 0.00.", "cell": [[10.872, 10.872, 0.0], [-10.872, 10.872, 0.0], [0.0, 0.0, 24.9]], "r²SCAN_gap_on_these_k-points_eV": 1.62, "atoms": ["F 2.25 -1.19 0.98", "F -0.67 -3.47 0.95", "F 3.07 3.04 0.59", "F -2.63 0.88 0.50", "F 0.45 2.84 0.39", "F -2.75 -2.21 0.35", "Si 3.83 1.78 0.00", "Si 2.89 -0.31 -0.19", "Si -1.35 -2.68 -0.23", "F -1.09 4.78 -0.22", "F -0.53 -1.34 -0.53", "Si 4.98 -1.44 -0.78", "F 1.42 -3.17 -0.81", "Si -0.11 3.68 -0.85", "Si 2.55 -4.32 -0.96", "F -3.98 2.47 -1.01", "Si -2.98 1.19 -1.02", "Si -4.15 -0.49 -2.12", "Si 1.43 4.89 -2.14", "Si 4.21 -3.18 -2.16", "Si -1.27 2.22 -2.23", "Si -1.75 -3.68 -2.29", "Si 2.06 0.00 -2.35", "Si 3.75 1.75 -2.37", "Si -2.72 -1.87 -3.47", "Si 0.17 0.88 -3.48", "Si 2.79 3.55 -3.52", "Si 0.06 -4.61 -3.51", "Si -2.57 3.65 -3.56", "Si 2.89 -1.82 -3.59", "Si -1.26 -0.51 -4.78", "Si 1.42 -3.18 -4.83", "Si 1.43 2.25 -4.92", "Si 4.21 -0.51 -5.00", "Si -2.61 0.89 -6.18", "Si 0.07 -1.83 -6.22"]}, "run_times": ["r²SCAN relaxation in VASP (176 atoms): 3,871 s on 32 vCPUs (AMD EPYC).", "single points of a free atom or molecule in VASP, in several spin states (r²SCAN), 2 runs (1 to 3 atoms): 32 to 74 s each on 16 vCPUs (AMD EPYC).", "a leg of a r²SCAN trajectory in VASP, 6 runs (177 atoms): 4,827 to 8,157 s each on 32 vCPUs (AMD EPYC).", "single points in VASP (r²SCAN, r²SCAN+rVV10, PBEsol, RPBE), 3 runs (174 to 177 atoms): 600 to 1,012 s each on 32 vCPUs (AMD EPYC).", "single points of a free atom or molecule in VASP, in several spin states (r²SCAN, r²SCAN+rVV10, PBEsol, RPBE), 2 runs (1 to 3 atoms): 54 to 109 s each on 16 vCPUs (AMD EPYC).", "r²SCAN relaxation in VASP, after an impact (174 atoms): 13,909 s on 32 vCPUs (AMD EPYC).", "r²SCAN relaxation in VASP, after an impact (3 atoms): 174 s on 4 vCPUs (Intel Xeon).", "single point in VASP (r²SCAN), 2 runs (174 to 176 atoms): 701 to 1,130 s each on 32 vCPUs (AMD EPYC, Intel Xeon).", "r²SCAN single point in VASP, with Bader's charges by critic2 (176 atoms): 1,008 s on 32 vCPUs (AMD EPYC).", "single points in VASP (r²SCAN, HSE06), 2 runs (176 to 177 atoms): 1,582 to 2,107 s each on 32 vCPUs (AMD EPYC).", "single points of a free atom or molecule in VASP, in several spin states (r²SCAN, HSE06) (1 atoms): 52 s on 16 vCPUs (AMD EPYC)."]}